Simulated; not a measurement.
{"subject": "Diffusion of O as an interstitial along the (103)[010] symmetric tilt boundary of WSi2 (C11b)", "series": ["Interstitials diffusing along the (103)[010] symmetric tilt boundary of WSi2 (C11b), in which the moving element changes", "Diffusion of O as an interstitial along grain boundaries of WSi2 (C11b), in which the boundary changes"], "method": "Plane-wave PAW r²SCAN, at a cutoff of 540 eV, with no spin–orbit coupling, zero-point energy, tunnelling or entropy. The periodic cell has 210 sites and one defect, 10.1 Å from its images. Its size is fixed, as are the atoms at its second boundary, 14.2 Å away. The perfect crystal's cell has 81 sites, and meshes that are about as dense. The perfect crystal's lowest form was also relaxed in r²SCAN in a cell of 432 sites. That changes its lowest energy by -0.09 eV in r²SCAN, -0.08 eV in PBEsol and -0.08 eV in RPBE, and the segregation energies count from there. The perfect crystal's barriers are still the smaller cell's. A learned potential proposed the defect's forms and the hops between them, some of several atoms at once, within about 4.5 Å of the boundary. An optimiser of ours then relaxed on r²SCAN's forces the forms that might be lowest, and the forms and saddles of the lowest routes, aiming at 0.03 eV/Å, on 4 k-points and with a Gaussian smearing of 0.25 eV. Those runs had no spin. Hops in which atoms pass from site to site in a ring round the cell, or that take an antisite about half its width from the rest of the defect, were left out. Each relaxed hop was traced from end to end, in steps that move no atom by more than about 1 Å, so a short one may have no points but its ends and its top. No frequencies were calculated. Each energy is a single point on 19 k-points, with a search for lower electronic states, extrapolated from a smearing of 0.15 eV. There the program solves a few k-points and interpolates to the rest, and the search's trials take a coarser mesh. The other methods are such single points on r²SCAN's deciding structures, on 19 k-points, scaled to their own volume of WSi2: PBEsol (510 eV, lengths × 0.9988) and RPBE (510 eV, lengths × 1.011). Lengths, charges and moments are r²SCAN's. A route is a chain of hops that carries O on without end, at least partly along the named direction, and its migration barrier is its highest point over that defect's lowest form. Each migration barrier counts from the lowest state in its own cell, so where the boundary binds the mover it can have a higher one than the crystal and still carry more.", "known_errors": "In random cases without a gap, a second search, twice as hard and on another potential, changed the easiest direction's value by 0.03 eV on average (2% of the mean value), and by over 0.1 eV in 4 of 32, and the other direction's by 0.02 eV on average (1% of the mean value), and by over 0.1 eV in 3 of 32. In tests, mostly of metals' grain boundaries, a new search in a cell of about twice the area changed the easiest direction's value by 0.15 eV on average (8% of the mean value), and by over 0.1 eV in 7 of 12, and the other direction's by 0.13 eV on average (6% of the mean value), and by over 0.1 eV in 3 of 11. One ordered boundary or interface at 0 K isn't a real one, which is more disordered and has many routes. In MoSi2 and WSi2 a defect's energy can converge slowly with the cell's size. So a weak binding's sign may differ at a lower coverage. ", "lab_check": "Too few measurements could be compared to pass or fail our migration barriers in conducting compounds. The mean error of r²SCAN was 1.56 eV for 3 loosely measured activation energies of guests in films of TiN (205% of their size, with all of ours too high). Such measurements disagree widely, and a film may have open gaps between its grains.", "clean_boundary": {"method": "r²SCAN", "crystal": "C11b", "disorientation_deg": 78.16, "energy_J_m2": 0.89, "excess_volume_A": 0.03, "work_of_separation_J_m2": 4.23, "roomiest_hole_radius_A": 1.75, "roomiest_hole_radius_in_the_bulk_A": 1.74, "repeat_in_coincidence_cells": 1, "found_by": "A search of 1,704 trials on interatomic potentials, ranked by the learned PET-MAD, varied the grains' slide, the boundary's number of atoms and its repeat, at the crystal's composition. r²SCAN relaxed the lowest candidates, and this is the lowest of those that ended soundly, or the simplest that ties with it."}, "in_the_perfect_crystal": [{"defect": "O as an interstitial", "searched": {"PET-MAD": {"starts": 30, "forms": 4, "paths": 69}, "r²SCAN": {"forms": 2, "paths": 3}}, "forms": [{"form": "A", "O": {"neighbours_A": {"Si": [1.8, 1.8], "W": [2.04, 2.04]}, "next_atom_beyond_those_A": 2.54, "Voronoi_volume_A3": 8.8, "Bader_charge_e": -1.68}, "over_the_lowest_form_eV": {"r²SCAN": 0.0}}, {"form": "B", "O": {"neighbours_A": {"Si": [1.6, 1.73], "W": [1.98]}, "next_atom_beyond_those_A": 2.5, "Voronoi_volume_A3": 9.4, "Bader_charge_e": -1.73}, "over_the_lowest_form_eV": {"r²SCAN": 0.15}}], "main_hops": [{"hop": 1, "between_forms": ["B", "B"], "atoms_that_move_A": [["O", 0.94]], "O_at_the_top": {"neighbours_A": {"Si": [1.62, 1.93, 1.94], "W": [1.99]}, "next_atom_beyond_those_A": 2.79, "Voronoi_volume_A3": 9.1, "Bader_charge_e": -1.75}, "top_over_its_two_ends_eV": {"r²SCAN": [0.08, 0.08]}, "top_over_the_lowest_form_eV": {"r²SCAN": 0.23}}, {"hop": 2, "between_forms": ["B", "A"], "atoms_that_move_A": [["O", 1.44]], "O_at_the_top": {"neighbours_A": {"Si": [1.7, 1.85, 2.16], "W": [2.01]}, "next_atom_beyond_those_A": 2.52, "Voronoi_volume_A3": 9.2, "Bader_charge_e": -1.7}, "top_over_its_two_ends_eV": {"r²SCAN": [0.8, 0.95]}, "top_over_the_lowest_form_eV": {"r²SCAN": 0.95}}], "lowest_route_in_any_direction": {"hops_in_a_repeat": 3, "repeat_A": 3.21, "highest_hop": 2, "migration_barrier_eV": {"r²SCAN": 0.95, "PBEsol": 0.96, "RPBE": 0.88}}}], "at_the_boundary": [{"defect": "O as an interstitial", "searched": {"PET-MAD": {"starts": 92, "forms": 31, "paths": 756}, "r²SCAN": {"forms": 13, "paths": 16, "further_tops_looked_at": 18}}, "forms": [{"form": "A", "O": {"height_A": 0.73, "neighbours_A": {"Si": [1.67, 1.89, 1.92], "W": [2.05]}, "next_atom_beyond_those_A": 2.72, "Voronoi_volume_A3": 9.3, "Bader_charge_e": -1.75}, "over_the_lowest_form_eV": {"r²SCAN": 0.0}}, {"form": "B", "O": {"height_A": 1.12, "neighbours_A": {"Si": [1.72, 1.92], "W": [2.12, 2.12]}, "next_atom_beyond_those_A": 2.49, "Voronoi_volume_A3": 9.2, "Bader_charge_e": -1.65}, "over_the_lowest_form_eV": {"r²SCAN": 0.32}}, {"form": "C", "O": {"height_A": 0.55, "neighbours_A": {"Si": [1.73, 1.85, 1.85], "W": [2.04]}, "next_atom_beyond_those_A": 2.65, "Voronoi_volume_A3": 9.0, "Bader_charge_e": -1.78}, "over_the_lowest_form_eV": {"r²SCAN": 0.67}}, {"form": "D", "O": {"height_A": 1.14, "neighbours_A": {"Si": [1.73, 1.79], "W": [2.02, 2.06]}, "next_atom_beyond_those_A": 2.75, "Voronoi_volume_A3": 9.5, "Bader_charge_e": -1.67}, "over_the_lowest_form_eV": {"r²SCAN": 0.87}}, {"form": "E", "O": {"height_A": 1.59, "neighbours_A": {"Si": [1.63, 1.77], "W": [1.98]}, "next_atom_beyond_those_A": 2.25, "Voronoi_volume_A3": 9.4, "Bader_charge_e": -1.71}, "over_the_lowest_form_eV": {"r²SCAN": 1.09}}, {"form": "F", "O": {"height_A": 1.67, "neighbours_A": {"Si": [1.81, 1.81], "W": [2.02, 2.08]}, "next_atom_beyond_those_A": 2.55, "Voronoi_volume_A3": 9.0, "Bader_charge_e": -1.67}, "over_the_lowest_form_eV": {"r²SCAN": 1.2}}], "main_hops": [{"hop": 1, "between_forms": ["A", "A"], "atoms_that_move_A": [["O", 1.42]], "O_at_the_top": {"height_A": 1.12, "neighbours_A": {"Si": [1.66, 1.93, 1.95], "W": [2.01]}, "next_atom_beyond_those_A": 2.78, "Voronoi_volume_A3": 9.3, "Bader_charge_e": -1.75}, "top_over_its_two_ends_eV": {"r²SCAN": [0.28, 0.28]}, "top_over_the_lowest_form_eV": {"r²SCAN": 0.28}}, {"hop": 2, "between_forms": ["A", "B"], "atoms_that_move_A": [["O", 1.13]], "O_at_the_top": {"height_A": 0.68, "neighbours_A": {"Si": [1.64, 1.85]}, "next_atom_beyond_those_A": 2.09, "Voronoi_volume_A3": 9.3, "Bader_charge_e": -1.69}, "top_over_its_two_ends_eV": {"r²SCAN": [0.66, 0.34]}, "top_over_the_lowest_form_eV": {"r²SCAN": 0.66}}, {"hop": 3, "between_forms": ["D", "F"], "atoms_that_move_A": [["O", 1.04]], "O_at_the_top": {"height_A": 1.52, "neighbours_A": {"Si": [1.68], "W": [1.99, 2.03]}, "next_atom_beyond_those_A": 2.25, "Voronoi_volume_A3": 9.4, "Bader_charge_e": -1.57}, "top_over_its_two_ends_eV": {"r²SCAN": [0.52, 0.19]}, "top_over_the_lowest_form_eV": {"r²SCAN": 1.39}}, {"hop": 4, "between_forms": ["B", "D"], "atoms_that_move_A": [["O", 1.87]], "O_at_the_top": {"height_A": 1.36, "neighbours_A": {"Si": [1.72, 1.75], "W": [2.01]}, "next_atom_beyond_those_A": 2.37, "Voronoi_volume_A3": 9.9, "Bader_charge_e": -1.67}, "top_over_its_two_ends_eV": {"r²SCAN": [1.13, 0.57]}, "top_over_the_lowest_form_eV": {"r²SCAN": 1.45}}, {"hop": 5, "between_forms": ["C", "E"], "atoms_that_move_A": [["O", 1.59]], "O_at_the_top": {"height_A": 1.3, "neighbours_A": {"Si": [1.63, 1.84, 2.07], "W": [2.0]}, "next_atom_beyond_those_A": 2.74, "Voronoi_volume_A3": 9.3, "Bader_charge_e": -1.74}, "top_over_its_two_ends_eV": {"r²SCAN": [0.81, 0.39]}, "top_over_the_lowest_form_eV": {"r²SCAN": 1.48}}, {"hop": 6, "between_forms": ["E", "F"], "atoms_that_move_A": [["O", 1.31]], "O_at_the_top": {"height_A": 1.66, "neighbours_A": {"Si": [1.8, 1.88, 2.01], "W": [2.02]}, "next_atom_beyond_those_A": 2.43, "Voronoi_volume_A3": 9.2, "Bader_charge_e": -1.7}, "top_over_its_two_ends_eV": {"r²SCAN": [1.0, 0.89]}, "top_over_the_lowest_form_eV": {"r²SCAN": 2.09}}], "lowest_route_along_[010]": {"hops_in_a_repeat": 3, "repeat_A": {"[010]": 3.21, "[-301]": 0.0}, "highest_hop": 2, "migration_barrier_eV": {"r²SCAN": 0.66, "PBEsol": 0.59, "RPBE": 0.54}}, "lowest_route_along_[-301]": {"hops_in_a_repeat": 6, "repeat_A": {"[010]": 1.61, "[-301]": 6.2}, "highest_hop": 6, "migration_barrier_eV": {"r²SCAN": 2.09, "PBEsol": 1.87, "RPBE": 1.8}}}], "result": {"in the perfect crystal": {"migration_barrier_eV": {"r²SCAN": 0.95, "PBEsol": 0.96, "RPBE": 0.88}}, "along [010]": {"migration_barrier_eV": {"r²SCAN": 0.66, "PBEsol": 0.59, "RPBE": 0.54}}, "along [-301]": {"migration_barrier_eV": {"r²SCAN": 2.09, "PBEsol": 1.87, "RPBE": 1.8}}, "segregation_energy_eV_negative_if_bound": {"r²SCAN": -1.45, "PBEsol": -1.29, "RPBE": -1.29}, "easiest_top_over_the_lowest_state_in_the_perfect_crystal_eV": {"r²SCAN": -0.79, "PBEsol": -0.7, "RPBE": -0.75}, "easiest_direction_less_the_perfect_crystal_eV": {"r²SCAN": -0.29, "PBEsol": -0.38, "RPBE": -0.33}, "agreement": "The methods agree on the sign. In r²SCAN, PBEsol and RPBE the migration barrier is lower along the boundary. They span 0.09 eV, or 24% of the largest.", "with_the_segregation_energy_counted": {"about": "That difference plus the segregation energy is the change in the activation energy of the flux that this defect carries, while it's dilute and in equilibrium with the perfect crystal. A strongly bound one soon fills its sites, and then gains less. Another defect may carry more.", "easiest_direction_less_the_perfect_crystal_eV": {"r²SCAN": -1.74, "PBEsol": -1.67, "RPBE": -1.63}, "agreement": "The methods agree on the sign. In r²SCAN, PBEsol and RPBE that flux has a lower activation energy along the boundary. They span 0.11 eV, or 6% of the largest."}, "log10_rates": {"about": "The common logarithm of (kT/h) exp(−E/kT), per second, with that migration barrier as E. The prefactor is assumed, and entropies and correlation are left out, so it may be off by a few powers of ten. It's for a defect that is already there.", "at_100_C": {"easiest direction": {"r²SCAN": 4.0, "PBEsol": 4.9, "RPBE": 5.6, "spread": 1.6}, "perfect crystal": {"r²SCAN": 0.1, "PBEsol": -0.1, "RPBE": 1.0, "spread": 1.1}}, "at_400_C": {"easiest direction": {"r²SCAN": 8.2, "PBEsol": 8.7, "RPBE": 9.1, "spread": 0.9}, "perfect crystal": {"r²SCAN": 6.0, "PBEsol": 6.0, "RPBE": 6.6, "spread": 0.6}}}}, "structures": {"of": "O as an interstitial, at the boundary, relaxed in r²SCAN", "cell_A": [[8.029, -6.1993, 0.0], [8.029, 6.1993, 0.0], [0.0, 0.0, 28.3494]], "boundary_at_z_A": 14.17, "symbols": "Si W Si Si W Si Si W Si Si W Si Si W Si Si Si W Si W Si Si W Si Si W Si Si W Si W Si Si Si W Si Si Si W Si W Si Si W Si Si W Si Si W Si W Si Si Si Si W Si W Si Si W Si Si W Si Si W Si W Si Si Si W Si Si Si W Si W Si Si W Si Si W Si Si W Si W Si Si Si Si W Si W Si Si W Si Si W Si Si W Si W Si Si Si W Si Si Si W Si W Si Si W Si Si W Si Si W Si W Si Si Si Si W Si W Si Si W Si Si W Si Si W Si W Si Si Si W Si Si Si W Si W Si Si W Si Si W Si Si W Si W Si Si Si Si W Si W Si Si W Si Si W Si Si W Si W Si Si Si W Si Si Si W Si W Si Si W Si Si W Si Si W Si W Si Si O", "lowest_form_A": [[0.0, 0.5, 0.0], [1.61, 2.52, 0.0], [0.0, 4.56, 0.0], [3.21, 0.5, 0.0], [4.82, 2.52, 0.0], [3.21, 4.56, 0.0], [6.42, 0.5, 0.0], [8.03, 2.52, 0.0], [6.42, 4.56, 0.0], [9.64, 0.5, 0.0], [11.24, 2.52, 0.0], [9.64, 4.56, 0.0], [12.85, 0.5, 0.0], [14.45, 2.52, 0.0], [12.85, 4.56, 0.0], [1.6, 4.17, 2.02], [-0.0, 2.08, 2.03], [1.6, 0.02, 2.04], [1.6, 5.79, 4.04], [-0.0, 3.73, 4.05], [1.6, 1.68, 4.06], [1.6, 3.3, 6.06], [-0.01, 1.24, 6.07], [-0.01, 5.38, 6.08], [1.6, 0.8, 8.08], [1.6, 4.93, 8.09], [-0.01, 2.88, 8.1], [-0.01, 4.51, 10.11], [1.58, 2.44, 10.14], [-0.0, 0.38, 10.11], [-0.01, 6.18, 12.11], [1.57, 4.09, 12.17], [-0.08, 2.06, 12.16], [1.6, 5.76, 14.18], [-0.06, 3.81, 14.21], [1.64, 1.94, 14.62], [-0.07, 2.08, 16.27], [1.6, 4.19, 16.25], [0.01, 6.22, 16.24], [0.01, 0.43, 18.25], [1.61, 2.5, 18.26], [0.0, 4.56, 18.27], [0.01, 2.92, 20.26], [1.61, 4.99, 20.27], [1.61, 0.85, 20.28], [0.01, 5.41, 22.28], [0.0, 1.27, 22.29], [1.61, 3.33, 22.3], [1.61, 1.7, 24.3], [0.0, 3.76, 24.31], [1.61, 5.82, 24.31], [1.61, 0.04, 26.31], [0.0, 2.1, 26.33], [1.61, 4.18, 26.33], [4.81, 4.17, 2.02], [3.21, 2.08, 2.03], [4.81, 0.02, 2.04], [4.81, 5.79, 4.04], [3.21, 3.73, 4.04], [4.81, 1.68, 4.06], [4.81, 3.3, 6.06], [3.2, 1.24, 6.07], [3.2, 5.38, 6.08], [4.81, 0.8, 8.07], [4.81, 4.94, 8.09], [3.2, 2.88, 8.1], [3.19, 4.5, 10.11], [4.8, 2.44, 10.11], [3.21, 0.36, 10.08], [3.2, 6.17, 12.13], [4.81, 4.11, 12.14], [3.23, 2.04, 12.1], [4.82, 5.75, 14.17], [3.22, 3.72, 14.18], [4.81, 1.65, 14.19], [3.32, 2.07, 16.3], [4.84, 4.16, 16.21], [3.22, 6.21, 16.24], [3.22, 0.43, 18.26], [4.84, 2.5, 18.26], [3.22, 4.56, 18.26], [3.22, 2.93, 20.26], [4.83, 4.98, 20.27], [4.83, 0.84, 20.28], [3.22, 5.41, 22.28], [3.22, 1.27, 22.29], [4.82, 3.33, 22.3], [4.82, 1.7, 24.3], [3.22, 3.76, 24.3], [4.82, 5.82, 24.31], [4.82, 0.04, 26.31], [3.22, 2.1, 26.33], [4.82, 4.18, 26.33], [8.02, 4.17, 2.02], [6.42, 2.08, 2.02], [8.02, 0.02, 2.04], [8.02, 5.79, 4.04], [6.42, 3.74, 4.04], [8.02, 1.67, 4.05], [8.02, 3.3, 6.05], [6.42, 1.24, 6.06], [6.41, 5.38, 6.07], [8.02, 0.8, 8.08], [8.01, 4.94, 8.07], [6.42, 2.88, 8.09], [6.41, 4.5, 10.09], [8.01, 2.44, 10.1], [6.42, 0.4, 10.11], [6.4, 6.15, 12.1], [8.02, 4.11, 12.14], [6.42, 2.03, 12.14], [7.98, 5.76, 14.16], [6.41, 3.7, 14.18], [8.03, 1.66, 14.17], [6.44, 2.06, 16.21], [8.04, 4.15, 16.2], [6.45, 6.21, 16.21], [6.43, 0.44, 18.25], [8.04, 2.5, 18.25], [6.44, 4.56, 18.25], [6.44, 2.93, 20.26], [8.04, 4.99, 20.27], [8.04, 0.84, 20.28], [6.43, 5.41, 22.28], [6.43, 1.27, 22.29], [8.04, 3.33, 22.3], [8.04, 1.7, 24.3], [6.43, 3.76, 24.31], [8.03, 5.82, 24.31], [8.03, 0.04, 26.31], [6.43, 2.1, 26.33], [8.03, 4.18, 26.33], [11.24, 4.17, 2.02], [9.63, 2.08, 2.02], [11.24, 0.02, 2.04], [11.24, 5.79, 4.04], [9.63, 3.73, 4.04], [11.24, 1.67, 4.06], [11.24, 3.3, 6.05], [9.63, 1.23, 6.06], [9.63, 5.38, 6.07], [11.23, 0.8, 8.07], [11.25, 4.94, 8.05], [9.63, 2.87, 8.09], [9.63, 4.48, 10.05], [11.24, 2.43, 10.1], [9.62, 0.39, 10.11], [9.69, 6.04, 11.96], [11.23, 4.1, 12.1], [9.62, 2.03, 12.14], [11.26, 5.71, 14.18], [9.61, 3.72, 14.17], [11.23, 1.65, 14.17], [9.64, 2.06, 16.21], [11.24, 4.15, 16.21], [9.68, 6.23, 16.27], [9.64, 0.44, 18.24], [11.25, 2.49, 18.24], [9.65, 4.55, 18.26], [9.64, 2.92, 20.26], [11.25, 4.98, 20.27], [11.25, 0.84, 20.27], [9.64, 5.41, 22.28], [9.64, 1.27, 22.28], [11.24, 3.33, 22.3], [11.24, 1.7, 24.3], [9.64, 3.76, 24.31], [11.24, 5.82, 24.31], [11.24, 0.04, 26.31], [9.64, 2.1, 26.33], [11.24, 4.18, 26.33], [14.45, 4.17, 2.02], [12.84, 2.08, 2.02], [14.45, 0.02, 2.04], [14.45, 5.79, 4.04], [12.84, 3.73, 4.04], [14.45, 1.68, 4.06], [14.45, 3.3, 6.06], [12.84, 1.23, 6.06], [12.84, 5.38, 6.07], [14.45, 0.8, 8.08], [14.45, 4.94, 8.09], [12.84, 2.88, 8.09], [12.84, 4.51, 10.09], [14.43, 2.45, 10.11], [12.83, 0.39, 10.1], [12.84, 6.18, 12.15], [14.43, 4.14, 12.14], [12.83, 2.02, 12.13], [14.44, 5.77, 14.19], [12.83, 3.71, 14.18], [14.42, 1.69, 14.17], [12.84, 2.07, 16.21], [14.44, 4.16, 16.23], [12.86, 6.2, 16.25], [12.85, 0.44, 18.24], [14.45, 2.49, 18.25], [12.85, 4.55, 18.26], [12.85, 2.92, 20.26], [14.46, 4.98, 20.27], [14.46, 0.84, 20.28], [12.85, 5.41, 22.28], [12.85, 1.27, 22.28], [14.46, 3.33, 22.3], [14.46, 1.7, 24.3], [12.85, 3.76, 24.31], [14.46, 5.82, 24.31], [14.46, 0.04, 26.31], [12.85, 2.1, 26.33], [14.46, 4.18, 26.33], [0.9, 1.03, 13.45]], "top_of_the_easiest_route_A": [[0.0, 0.5, 0.0], [1.61, 2.52, 0.0], [0.0, 4.56, 0.0], [3.21, 0.5, 0.0], [4.82, 2.52, 0.0], [3.21, 4.56, 0.0], [6.42, 0.5, 0.0], [8.03, 2.52, 0.0], [6.42, 4.56, 0.0], [9.64, 0.5, 0.0], [11.24, 2.52, 0.0], [9.64, 4.56, 0.0], [12.85, 0.5, 0.0], [14.45, 2.52, 0.0], [12.85, 4.56, 0.0], [1.61, 4.18, 2.02], [0.0, 2.1, 2.02], [1.61, 0.03, 2.04], [1.61, 5.81, 4.04], [0.0, 3.75, 4.04], [1.61, 1.69, 4.05], [1.61, 3.32, 6.05], [0.0, 1.26, 6.06], [0.0, 5.4, 6.07], [1.6, 0.83, 8.08], [1.6, 4.97, 8.08], [-0.0, 2.91, 8.09], [-0.0, 4.55, 10.09], [1.6, 2.48, 10.11], [-0.01, 0.4, 10.15], [-0.01, 6.2, 12.11], [1.62, 4.14, 12.14], [-0.1, 2.21, 12.02], [1.6, 5.73, 14.17], [-0.01, 3.7, 14.15], [1.61, 1.65, 14.26], [-0.0, 2.03, 16.22], [1.61, 4.12, 16.21], [0.0, 6.18, 16.23], [0.0, 0.4, 18.26], [1.61, 2.47, 18.25], [0.0, 4.52, 18.25], [0.0, 2.9, 20.25], [1.61, 4.96, 20.27], [1.61, 0.82, 20.28], [-0.0, 5.39, 22.28], [-0.0, 1.25, 22.29], [1.6, 3.31, 22.3], [1.6, 1.68, 24.3], [-0.0, 3.74, 24.31], [1.6, 5.8, 24.31], [1.6, 0.03, 26.31], [-0.0, 2.09, 26.33], [1.6, 4.17, 26.33], [4.82, 4.18, 2.02], [3.21, 2.09, 2.02], [4.82, 0.03, 2.04], [4.82, 5.81, 4.04], [3.21, 3.75, 4.04], [4.82, 1.69, 4.05], [4.82, 3.32, 6.05], [3.21, 1.26, 6.06], [3.21, 5.4, 6.07], [4.82, 0.83, 8.07], [4.81, 4.97, 8.07], [3.21, 2.91, 8.09], [3.2, 4.54, 10.09], [4.81, 2.48, 10.1], [3.23, 0.43, 10.07], [3.19, 6.19, 12.12], [4.8, 4.13, 12.13], [3.19, 2.04, 12.16], [4.83, 5.74, 14.16], [3.22, 3.71, 14.19], [4.8, 1.63, 14.16], [3.23, 2.04, 16.24], [4.82, 4.12, 16.22], [3.23, 6.18, 16.23], [3.23, 0.41, 18.26], [4.82, 2.46, 18.25], [3.21, 4.52, 18.25], [3.21, 2.9, 20.26], [4.81, 4.96, 20.27], [4.82, 0.82, 20.28], [3.21, 5.39, 22.28], [3.21, 1.25, 22.29], [4.82, 3.31, 22.3], [4.82, 1.68, 24.3], [3.21, 3.74, 24.31], [4.82, 5.8, 24.31], [4.81, 0.03, 26.31], [3.21, 2.09, 26.33], [4.81, 4.17, 26.33], [8.03, 4.18, 2.02], [6.43, 2.1, 2.02], [8.04, 0.03, 2.04], [8.03, 5.81, 4.04], [6.42, 3.75, 4.04], [8.03, 1.69, 4.05], [8.03, 3.32, 6.05], [6.43, 1.26, 6.06], [6.43, 5.4, 6.07], [8.03, 0.83, 8.07], [8.04, 4.97, 8.08], [6.42, 2.91, 8.1], [6.41, 4.55, 10.09], [8.03, 2.49, 10.11], [6.42, 0.43, 10.1], [6.32, 6.21, 12.05], [8.03, 4.14, 12.14], [6.42, 2.05, 12.13], [8.02, 5.52, 14.54], [6.42, 3.7, 14.17], [8.03, 1.63, 14.17], [6.41, 2.02, 16.2], [8.04, 4.03, 16.33], [6.42, 6.18, 16.28], [6.42, 0.4, 18.24], [8.03, 2.45, 18.26], [6.41, 4.53, 18.28], [6.42, 2.89, 20.26], [8.03, 4.96, 20.28], [8.03, 0.81, 20.28], [6.42, 5.39, 22.28], [6.42, 1.25, 22.29], [8.03, 3.31, 22.3], [8.03, 1.68, 24.3], [6.42, 3.74, 24.31], [8.03, 5.8, 24.31], [8.02, 0.03, 26.31], [6.42, 2.09, 26.33], [8.03, 4.17, 26.33], [11.24, 4.18, 2.02], [9.64, 2.09, 2.02], [11.25, 0.03, 2.04], [11.24, 5.81, 4.04], [9.64, 3.75, 4.04], [11.24, 1.69, 4.05], [11.24, 3.32, 6.05], [9.63, 1.26, 6.06], [9.64, 5.4, 6.07], [11.24, 0.83, 8.07], [11.25, 4.97, 8.06], [9.63, 2.91, 8.09], [9.67, 4.53, 10.08], [11.24, 2.46, 10.1], [9.63, 0.42, 10.11], [9.76, 6.12, 12.06], [11.25, 4.12, 12.12], [9.63, 2.05, 12.14], [11.22, 5.75, 14.17], [9.64, 3.67, 14.19], [11.25, 1.62, 14.18], [9.65, 2.01, 16.21], [11.24, 4.12, 16.22], [9.66, 6.18, 16.32], [9.64, 0.4, 18.24], [11.24, 2.46, 18.25], [9.65, 4.52, 18.29], [9.64, 2.89, 20.26], [11.25, 4.96, 20.28], [11.24, 0.82, 20.28], [9.64, 5.39, 22.28], [9.63, 1.25, 22.29], [11.24, 3.31, 22.3], [11.24, 1.68, 24.3], [9.63, 3.74, 24.31], [11.24, 5.8, 24.31], [11.23, 0.03, 26.31], [9.63, 2.09, 26.33], [11.24, 4.17, 26.33], [14.46, 4.18, 2.02], [12.85, 2.09, 2.02], [14.46, 0.03, 2.04], [14.46, 5.81, 4.04], [12.85, 3.75, 4.04], [14.46, 1.69, 4.05], [14.45, 3.32, 6.05], [12.85, 1.26, 6.06], [12.85, 5.4, 6.06], [14.45, 0.82, 8.07], [14.45, 4.97, 8.07], [12.84, 2.91, 8.08], [12.84, 4.54, 10.08], [14.44, 2.49, 10.08], [12.84, 0.41, 10.1], [12.85, 6.2, 12.09], [14.41, 4.17, 12.13], [12.82, 2.05, 12.13], [14.45, 5.73, 14.17], [12.83, 3.72, 14.18], [14.38, 1.71, 14.2], [12.84, 2.04, 16.23], [14.45, 4.13, 16.21], [12.84, 6.18, 16.22], [12.83, 0.41, 18.26], [14.45, 2.47, 18.24], [12.85, 4.52, 18.25], [12.85, 2.9, 20.26], [14.45, 4.96, 20.27], [14.45, 0.82, 20.28], [12.85, 5.39, 22.28], [12.84, 1.25, 22.29], [14.45, 3.31, 22.3], [14.45, 1.68, 24.3], [12.84, 3.74, 24.31], [14.45, 5.8, 24.31], [14.44, 0.03, 26.31], [12.84, 2.09, 26.33], [14.45, 4.17, 26.33], [0.34, 0.53, 13.5]]}, "run_times": ["search for forms and paths on the learned potential PET-MAD (211 atoms): 12,139 s on 16 vCPUs (AMD EPYC).", "r²SCAN relaxations of forms, paths and saddles in the DFT code, 36 runs (211 atoms): 94 to 4,357 s each on 16 vCPUs (AMD EPYC, AMD EPYC 9755, Intel Xeon, Intel Xeon 6975P-C).", "search for forms and paths on the learned potential PET-MAD, 16 runs (82 to 211 atoms): 3 to 4,978 s each on 8 vCPUs (AMD EPYC, Intel Xeon).", "r²SCAN single point, with a search for lower electronic states, in the DFT code, 15 runs (210 to 433 atoms): 41 to 78 s each on one H100.", "PBEsol stresses of the perfect crystal, for its lattice, in the DFT code (3 atoms): 22 s on 16 vCPUs (AMD EPYC).", "PBEsol single point, with a search for lower electronic states, in the DFT code, 5 runs (211 to 433 atoms): 27 to 43 s each on one H100.", "RPBE stresses of the perfect crystal, for its lattice, in the DFT code (3 atoms): 25 s on 16 vCPUs (AMD EPYC).", "RPBE single point, with a search for lower electronic states, in the DFT code, 5 runs (211 to 433 atoms): 27 to 44 s each on one H100.", "PBEsol single point, with a search for lower electronic states, in the DFT code, in which at least one calculation stopped for want of memory: 140 s on 16 vCPUs (Intel Xeon).", "PBEsol single point, with a search for lower electronic states, in the DFT code (210 atoms): 271 s on 32 vCPUs (AMD EPYC).", "RPBE single point, with a search for lower electronic states, in the DFT code, in which at least one calculation stopped for want of memory: 82 s on 16 vCPUs (Intel Xeon).", "RPBE single point, with a search for lower electronic states, in the DFT code (210 atoms): 313 s on 32 vCPUs (Intel Xeon).", "r²SCAN relaxations of forms, paths and saddles in the DFT code, 5 runs (82 atoms): 137 to 824 s each on 8 vCPUs (AMD EPYC, Intel Xeon).", "r²SCAN single point, with a search for lower electronic states, in the DFT code, 6 runs (81 to 82 atoms): 323 to 1,905 s each on 8 vCPUs (AMD EPYC, Intel Xeon).", "PBEsol single point, with a search for lower electronic states, in the DFT code, 4 runs (81 to 82 atoms): 160 to 229 s each on 8 vCPUs (AMD EPYC, Intel Xeon).", "RPBE single point, with a search for lower electronic states, in the DFT code, 4 runs (81 to 82 atoms): 122 to 533 s each on 8 vCPUs (AMD EPYC, Intel Xeon).", "r²SCAN relaxation (82 atoms): 77 s on 8 vCPUs (AMD EPYC).", "r²SCAN relaxation (433 atoms): 20 s on one H100."]}